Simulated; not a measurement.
{"material": "Fm-3m ScAs(100) on F-43m BeSe(100)", "family": "metals on semiconductors and insulators", "design": {"substrate": "BeSe", "film": "ScAs", "fit": 1}, "method": "One abrupt interface between two stoichiometric slabs in vacuum, at 0 K, with the film strained to the substrate. Indices are on the axes of each space group's standard setting. Each crystal was relaxed beforehand in r²SCAN+rVV10 in VASP. The learned potential PET-MAD ranked its faces and endings, and with D3 chose the arrangement, and but for magnetic metals and some other magnets set the film's thinning and inner displacements and each slab's far face, which DFT holds as they are. r²SCAN+rVV10 in our DFT code (PAW, 480 eV, dipole correction) relaxed up to 6 Å on each side of the interface, and the same atoms of each slab alone, for up to three pairs of endings. The values are those of the pair with the highest work of separation less the cost of its two cuts, which is the potential's less what the bare slabs gain in DFT. Band edges are those of the unstrained bulk crystals in HSE06, plus any spin–orbit shift from r²SCAN in VASP, lined up by the atoms' potentials in each slab's middle, and followed to the interface along any field there.", "check_against_measurements": {"summary": "The barriers were compared with published measurements on 249 pairs, whatever face was measured and with a pair's two barriers related by its measured gap, and were 0.45 eV off for electrons and 0.53 for holes (root mean square), with the largest misses on wide gaps. Their differences between two substrates under one metal beat predicting none, though for electrons only narrowly without the gaps of over 5 eV, but those between two metals on one substrate didn't: they were 0.44 eV off against 0.38, though 70% of those measured at 0.2 eV or more had the right sign. The works were compared with those of 62 pairs, mostly from liquid drops on ceramics or glass and then raised by 28% (the median by which the solid metals' calculated surface energies exceed their liquids' measured surface tensions), and were 0.76 J/m² too high on average, most of all on nitrides, SiC and diamond, and their differences were worse than predicting none (1.04 against 0.54 J/m²). The dipole is unchecked. Where two metals' barriers were calculated to differ by 0.65 eV or more, the measured difference was typically a third of that, so a ranking of metals is the calculation's, and may not hold in real contacts. The 25 electron barriers that were calculated at 0.6 eV or less, with 1.5 eV or more for holes, were 0.5 eV too low on average. About a fifth of the library was added after this comparison: most of its magnets, ordered alloys and semimetals, every crystal of over 24 atoms, and those with Pr, Nd or a noble gas. Eleven electron barriers with those metals, seven of them Cr's, were then 0.77 eV off, or 0.43 without Cr on BN, which was 2.2 eV too low. Three more were stopped unfinished.", "properties": {"electron barrier": {"bar": "missed, with an error in a change of substrate of 0.63 eV, against a bar of 0.40 and 1.31 for predicting no change", "least_change_taken_as_resolved": "0.65 eV"}, "hole barrier": {"bar": "missed, with an error in a change of substrate of 0.80 eV, against a bar of 0.40 and 1.71 for predicting no change", "least_change_taken_as_resolved": "0.8 eV"}}, "failed": {"a barrier's change between two metals on one substrate": "an error of 0.44 eV, against a bar of 0.40 and 0.38 for predicting no change", "work of separation": "an error in a change of 1.04 J/m², against a bar of 0.45 and 0.54 for predicting no change"}}, "known_limit": "Against measurements of liquid metals on crystals with a gap, this method's works of separation did worse than predicting no change. They are those of ideal, clean faces, and can be many times the measured ones, above all on diamond, SiC and nitrides. Our DFT code often warns that a k-mesh, which is shifted off Γ, lacks the crystal's symmetry. For 107 bulk crystals with that warning, the HSE06 gaps were within 0.1 eV of VASP's. Its effect on the slabs is untested.", "warnings": ["Nothing tests how far the two crystals would react in time, or whether this interface could be grown. Other faces, endings or oxygen contents can give very different values."], "caution": "Some of these results are doubtful; see the notes after them.", "substrate": {"formula": "BeSe", "space_group": "F-43m", "lattice_lengths_A": [5.156, 5.156, 5.156], "face": "(100)", "cells_in_the_ending": 2, "outer_planes_before_relaxing": "Be, Se₂ at 1.3 Å, Be₂ at 2.6 Å", "on_the_relaxed_bare_face": "each element's outermost atom lies at a depth of 0.0 Å for Be and 0.1 Å for Se", "hse06_gap_eV": 3.34, "r2scan_rvv10_gap_without_spin_orbit_coupling_eV": 3.06, "spin_orbit_coupling_included": true, "bare_ionisation_energy_eV": 6.28, "bare_electron_affinity_eV": 2.95}, "film": {"formula": "ScAs", "space_group": "Fm-3m", "lattice_lengths_A": [5.47, 5.47, 5.47], "face": "(100)", "cells_in_the_ending": 1, "outer_planes_before_relaxing": "ScAs, ScAs at 2.7 Å", "on_the_relaxed_bare_face": "each element's outermost atom lies at a depth of 0.0 Å for As and 0.2 Å for Sc", "note": "The lattice lengths are the unstrained crystal's, and the bare levels the strained film's.", "bare_work_function_eV": 4.34}, "fit": "9 cells of ScAs(100) on 10 of BeSe(100), with [01-1] along [02-1], in 132.9 Å² and 230 atoms; the film is strained by −0.7% and −0.7% in the plane and +0.5% along its normal", "values": {"electron_barrier_eV": 2.39, "hole_barrier_eV": 0.95, "work_of_separation_J_per_m2": 0.64, "shortest_distance_across_A": 2.19, "interface_dipole_eV": -0.99}, "standard_errors": {}, "definitions": {"electron_barrier_eV": "The substrate's conduction edge less the Fermi level.", "hole_barrier_eV": "The Fermi level less the substrate's valence edge.", "work_of_separation_J_per_m2": "The energy to part the interface into two relaxed slabs, with the film still strained.", "shortest_distance_across_A": "The shortest distance between an atom of the substrate and one of the film.", "interface_dipole_eV": "How far joining raises the film's levels against the substrate's, from where a common vacuum level puts them."}, "search": ["the learned potential PET-MAD, with D3's dispersion, relaxed 32 placings of 2 pairs of endings, and has a work of separation of 0.79 J/m² for this one", "BeSe(100) is made neutral by a partly filled outer plane, and ends, before relaxing and in 2 cells of its face, in Be, Se₂ at 1.3 Å, Be₂ at 2.6 Å", "ScAs ends, before relaxing and in one cell of its face, in ScAs, ScAs at 2.7 Å"], "other_endings": ["in the same DFT with BeSe ending in Se, Be₂ at 1.3 Å, Se₂ at 2.6 Å, which ranks 0.53 J/m² behind: electron barrier 0.56 eV, hole barrier 2.77 eV, dipole −0.52 eV and work of separation 0.22 J/m², with a bare ionisation energy of 7.63 eV for BeSe and As–Se nearest across (its joined cell's furthest atom, of Be, moved 0.55 Å)"], "bonding": "shortest distance across 2.19 Å (As–Be, the film's atom first); contacts within 1.17 times their covalent radii and 0.7 Å of both atoms' shortest: As–Be 3.0 per nm² at 2.19–2.34 Å, Sc–Be 3.0 per nm² at 2.65–2.93 Å, Sc–Se 6.0 per nm² at 2.84–3.31 Å", "structure": {"cell_A": [[-3.645, 10.936, 0.0], [-10.936, -3.645, 0.0], [0.0, 0.0, 43.2]], "symbols": "Be Se Se Be Be Se Se Be Be Se Se Be Be Se Se Be Be Se Se Be Be Se Se Be Be Se Se Be Be Se Se Be Be Se Se Be Be Se Se Be Be Se Se Be Be Se Se Be Be Se Se Be Be Se Se Be Be Se Se Be Be Se Se Be Be Se Se Be Be Se Se Be Be Se Se Be Be Se Se Be Be Se Se Be Be Se Se Be Be Se Se Be Be Se Se Be Be Se Se Be Be Se Se Be Be Se Se Be Be Se Se Be Be Se Se Be Be Se Se Be Be Se Se Be Be Se Se Be Be Se Se Be Be Se Se Be Be Se Se Be Sc As Sc As Sc As Sc As Sc As Sc As Sc As Sc As Sc As Sc As Sc As Sc As Sc As Sc As Sc As Sc As Sc As Sc As Sc As Sc As Sc As Sc As Sc As Sc As Sc As Sc As Sc As Sc As Sc As Sc As Sc As Sc As Sc As Sc As Sc As Sc As Sc As Sc As Sc As Sc As Sc As Sc As Sc As Sc As Sc As", "substrate_atoms": 140, "positions_from_the_learned_potential_A": [[-9.1, 5.47, 6.81], [-9.11, 3.48, 6.89], [-5.47, 3.81, 6.89], [-10.94, 3.65, 8.23], [-7.29, 3.64, 8.23], [-7.3, 5.47, 9.53], [-7.28, 1.82, 9.53], [-9.11, 5.47, 10.82], [-9.11, 1.82, 10.81], [-9.11, 3.65, 12.09], [-5.47, 3.65, 12.09], [-10.94, 3.65, 13.38], [-7.29, 3.65, 13.38], [-7.29, 5.47, 14.67], [-7.29, 1.82, 14.67], [-9.11, 5.47, 15.96], [-9.11, 1.82, 15.96], [-9.11, 3.65, 17.25], [-5.47, 3.65, 17.25], [-10.96, 3.66, 18.53], [-7.29, 3.64, 18.51], [-7.31, 5.43, 19.79], [-7.25, 1.85, 19.79], [-9.19, 5.48, 21.03], [-9.09, 1.92, 21.06], [-9.23, 3.73, 22.38], [-5.36, 3.5, 22.43], [-7.31, 3.73, 23.27], [-9.1, -1.82, 6.81], [-12.76, 7.12, 6.89], [-9.11, 7.46, 6.89], [-14.58, 7.29, 8.23], [-10.94, 7.29, 8.23], [-7.3, -1.82, 9.53], [-10.93, 5.47, 9.53], [-9.11, -1.82, 10.82], [-12.76, 5.47, 10.81], [-12.76, 7.29, 12.09], [-9.11, 7.29, 12.09], [-10.94, -3.65, 13.38], [-10.94, 7.29, 13.38], [-7.29, -1.82, 14.67], [-10.94, 5.47, 14.67], [-9.11, -1.82, 15.96], [-12.76, 5.47, 15.96], [-12.76, 7.29, 17.25], [-9.11, 7.29, 17.25], [-0.01, 0.0, 18.54], [-10.95, 7.29, 18.54], [-7.25, -1.8, 19.79], [-11.05, 5.46, 19.82], [-9.05, -1.68, 21.04], [-12.92, 5.47, 21.13], [-12.99, 7.43, 22.28], [-9.28, 7.23, 22.36], [-11.19, 6.89, 23.21], [-12.75, 1.82, 6.81], [-1.82, 3.48, 6.89], [-9.11, 0.17, 6.89], [-3.64, 3.65, 8.23], [-10.94, -0.0, 8.23], [-10.94, 1.82, 9.53], [-10.93, -1.83, 9.53], [-12.76, 1.82, 10.82], [-1.82, 1.82, 10.81], [-1.82, 3.65, 12.09], [-9.11, 0.0, 12.09], [-3.65, 3.65, 13.38], [-10.94, 0.0, 13.38], [-10.94, 1.82, 14.67], [-10.94, -1.82, 14.67], [-1.82, 5.47, 15.96], [-1.82, 1.82, 15.96], [-1.82, 3.65, 17.25], [-9.11, -0.0, 17.25], [-3.63, 3.65, 18.55], [-10.94, 0.06, 18.52], [-10.96, 1.87, 19.86], [-10.89, -1.75, 19.78], [-12.74, 1.88, 21.25], [-1.7, 1.85, 21.1], [-1.6, 3.66, 22.54], [-8.75, 0.17, 22.33], [-10.52, -0.18, 23.33], [-5.46, 9.12, 6.81], [-5.47, 7.12, 6.89], [-12.76, 3.81, 6.89], [-7.29, 7.29, 8.23], [-3.64, 7.29, 8.23], [-3.65, 9.11, 9.53], [-3.64, 5.47, 9.53], [-5.47, 9.11, 10.82], [-5.47, 5.47, 10.81], [-5.47, 7.29, 12.09], [-12.76, 3.65, 12.09], [-7.29, 7.29, 13.38], [-3.65, 7.29, 13.38], [-3.65, 9.11, 14.67], [-3.65, 5.47, 14.67], [-5.47, 9.11, 15.96], [-5.47, 5.47, 15.96], [-5.47, 7.29, 17.25], [-12.76, 3.65, 17.25], [-7.29, 7.26, 18.52], [-3.65, 7.24, 18.54], [-3.72, 9.07, 19.8], [-3.63, 5.44, 19.89], [-5.52, 8.99, 21.11], [-5.5, 5.37, 21.11], [-5.81, 7.11, 22.42], [-12.98, 3.73, 22.57], [-4.03, 7.12, 23.53], [-5.46, 1.82, 6.81], [-5.47, -0.17, 6.89], [-1.82, 0.17, 6.89], [-7.29, 0.0, 8.23], [-3.64, -0.0, 8.23], [-3.65, 1.82, 9.53], [-7.28, 9.11, 9.53], [-5.47, 1.82, 10.82], [-5.47, -1.82, 10.81], [-5.47, -0.0, 12.09], [-1.82, 0.0, 12.09], [-7.29, -0.0, 13.38], [-3.65, 0.0, 13.38], [-3.65, 1.82, 14.67], [-7.29, 9.11, 14.67], [-5.47, 1.82, 15.96], [-5.47, -1.82, 15.96], [-5.47, 0.0, 17.25], [-1.82, 0.0, 17.25], [-7.29, 0.02, 18.52], [-3.63, -0.01, 18.55], [-3.57, 1.83, 19.83], [-7.3, 9.07, 19.81], [-5.42, 1.74, 21.08], [-9.09, 9.08, 21.11], [-5.3, -0.05, 22.4], [-1.63, -0.06, 22.31], [-3.42, 0.6, 23.18], [-6.13, 6.32, 36.2], [-4.91, 8.75, 36.39], [-4.91, 8.75, 33.58], [-6.13, 6.32, 33.56], [-6.13, 6.32, 30.83], [-4.91, 8.75, 30.83], [-4.83, 8.76, 28.06], [-6.12, 6.34, 28.08], [-6.15, 6.45, 25.35], [-4.75, 8.74, 25.27], [-3.7, -0.97, 36.2], [-2.48, 1.46, 36.39], [-2.48, 1.46, 33.58], [-3.7, -0.97, 33.56], [-3.7, -0.97, 30.83], [-2.48, 1.46, 30.83], [-2.48, 1.43, 28.05], [-3.67, -0.98, 28.14], [-3.77, -1.04, 25.55], [-2.62, 1.38, 25.19], [-4.91, 2.68, 36.2], [-3.69, 5.11, 36.39], [-3.69, 5.11, 33.58], [-4.91, 2.67, 33.56], [-4.91, 2.67, 30.83], [-3.7, 5.1, 30.83], [-3.72, 5.15, 28.06], [-4.9, 2.71, 28.05], [-4.94, 2.75, 25.27], [-3.73, 5.26, 25.23], [-13.42, 3.89, 36.2], [-12.2, 6.32, 36.39], [-12.2, 6.32, 33.58], [-13.42, 3.89, 33.56], [-13.42, 3.89, 30.83], [-12.2, 6.32, 30.83], [-12.19, 6.35, 28.09], [-13.37, 3.91, 28.1], [-13.19, 3.9, 25.42], [-12.04, 6.38, 25.25], [-10.99, -3.4, 36.2], [-9.77, -0.97, 36.39], [-9.77, -0.97, 33.58], [-10.99, -3.4, 33.56], [-10.99, -3.4, 30.83], [-9.77, -0.97, 30.83], [-9.86, -1.0, 28.09], [-10.99, -3.41, 27.99], [-10.98, -3.48, 24.63], [-9.92, -1.07, 25.31], [-12.2, 0.25, 36.2], [-10.98, 2.68, 36.39], [-10.99, 2.68, 33.58], [-12.2, 0.24, 33.56], [-12.2, 0.24, 30.83], [-10.99, 2.67, 30.83], [-10.97, 2.64, 28.1], [-1.33, 3.87, 28.06], [-1.43, 3.9, 25.36], [-10.92, 2.56, 25.38], [-9.77, 5.11, 36.2], [-8.55, 7.54, 36.39], [-8.56, 7.54, 33.58], [-9.77, 5.1, 33.56], [-9.77, 5.1, 30.83], [-8.56, 7.53, 30.83], [-8.55, 7.51, 28.16], [-9.76, 5.09, 28.08], [-9.72, 5.04, 25.35], [-8.56, 7.55, 25.5], [-7.34, -2.18, 36.2], [-6.12, 0.25, 36.39], [-6.12, 0.24, 33.58], [-7.34, -2.19, 33.56], [-7.34, -2.19, 30.83], [-6.13, 0.24, 30.83], [-6.13, 0.29, 28.16], [-7.38, -2.16, 28.14], [-7.27, -2.09, 25.56], [-6.16, 0.3, 25.5], [-8.56, 1.46, 36.2], [-7.34, 3.89, 36.39], [-7.34, 3.89, 33.58], [-8.56, 1.46, 33.56], [-8.56, 1.46, 30.83], [-7.34, 3.89, 30.83], [-7.33, 3.89, 28.13], [-8.57, 1.43, 28.08], [-8.58, 1.33, 25.35], [-7.34, 3.9, 25.43]], "relaxed_positions_A": [[-9.1, 5.47, 6.81], [-9.11, 3.48, 6.89], [-5.47, 3.81, 6.89], [-10.94, 3.65, 8.23], [-7.29, 3.64, 8.23], [-7.3, 5.47, 9.53], [-7.28, 1.82, 9.53], [-9.11, 5.47, 10.82], [-9.11, 1.82, 10.81], [-9.11, 3.65, 12.09], [-5.47, 3.65, 12.09], [-10.94, 3.65, 13.38], [-7.29, 3.65, 13.38], [-7.29, 5.47, 14.67], [-7.29, 1.82, 14.67], [-9.11, 5.47, 15.96], [-9.11, 1.82, 15.96], [-9.11, 3.65, 17.25], [-5.47, 3.65, 17.25], [-10.96, 3.65, 18.53], [-7.28, 3.64, 18.51], [-7.31, 5.43, 19.79], [-7.25, 1.84, 19.78], [-9.18, 5.48, 21.02], [-9.09, 1.92, 21.06], [-9.24, 3.74, 22.38], [-5.35, 3.49, 22.44], [-7.31, 3.72, 23.24], [-9.1, -1.82, 6.81], [-12.76, 7.12, 6.89], [-9.11, 7.46, 6.89], [-14.58, 7.29, 8.23], [-10.94, 7.29, 8.23], [-7.3, -1.82, 9.53], [-10.93, 5.47, 9.53], [-9.11, -1.82, 10.82], [-12.76, 5.47, 10.81], [-12.76, 7.29, 12.09], [-9.11, 7.29, 12.09], [-10.94, -3.65, 13.38], [-10.94, 7.29, 13.38], [-7.29, -1.82, 14.67], [-10.94, 5.47, 14.67], [-9.11, -1.82, 15.96], [-12.76, 5.47, 15.96], [-12.76, 7.29, 17.25], [-9.11, 7.29, 17.25], [-0.0, 0.0, 18.54], [-10.95, 7.29, 18.54], [-7.25, -1.8, 19.79], [-11.04, 5.46, 19.82], [-9.05, -1.69, 21.05], [-12.91, 5.48, 21.13], [-12.97, 7.43, 22.3], [-9.27, 7.23, 22.35], [-11.17, 6.88, 23.2], [-12.75, 1.82, 6.81], [-1.82, 3.48, 6.89], [-9.11, 0.17, 6.89], [-3.64, 3.65, 8.23], [-10.94, -0.0, 8.23], [-10.94, 1.82, 9.53], [-10.93, -1.83, 9.53], [-12.76, 1.82, 10.82], [-1.82, 1.82, 10.81], [-1.82, 3.65, 12.09], [-9.11, 0.0, 12.09], [-3.65, 3.65, 13.38], [-10.94, 0.0, 13.38], [-10.94, 1.82, 14.67], [-10.94, -1.82, 14.67], [-1.82, 5.47, 15.96], [-1.82, 1.82, 15.96], [-1.82, 3.65, 17.25], [-9.11, 0.0, 17.25], [-3.63, 3.65, 18.55], [-10.94, 0.06, 18.53], [-10.96, 1.87, 19.86], [-10.89, -1.76, 19.78], [-12.74, 1.87, 21.26], [-1.7, 1.85, 21.11], [-1.6, 3.66, 22.55], [-8.74, 0.17, 22.34], [-10.52, -0.15, 23.31], [-5.46, 9.12, 6.81], [-5.47, 7.12, 6.89], [-12.76, 3.81, 6.89], [-7.29, 7.29, 8.23], [-3.64, 7.29, 8.23], [-3.65, 9.11, 9.53], [-3.64, 5.47, 9.53], [-5.47, 9.11, 10.82], [-5.47, 5.47, 10.81], [-5.47, 7.29, 12.09], [-12.76, 3.65, 12.09], [-7.29, 7.29, 13.38], [-3.65, 7.29, 13.38], [-3.65, 9.11, 14.67], [-3.65, 5.47, 14.67], [-5.47, 9.11, 15.96], [-5.47, 5.47, 15.96], [-5.47, 7.29, 17.25], [-12.76, 3.65, 17.25], [-7.28, 7.26, 18.52], [-3.64, 7.25, 18.54], [-3.71, 9.07, 19.81], [-3.63, 5.44, 19.89], [-5.52, 9.0, 21.12], [-5.5, 5.37, 21.12], [-5.82, 7.11, 22.43], [-12.98, 3.73, 22.58], [-4.02, 7.1, 23.5], [-5.46, 1.82, 6.81], [-5.47, -0.17, 6.89], [-1.82, 0.17, 6.89], [-7.29, 0.0, 8.23], [-3.64, -0.0, 8.23], [-3.65, 1.82, 9.53], [-7.28, 9.11, 9.53], [-5.47, 1.82, 10.82], [-5.47, -1.82, 10.81], [-5.47, 0.0, 12.09], [-1.82, 0.0, 12.09], [-7.29, 0.0, 13.38], [-3.65, 0.0, 13.38], [-3.65, 1.82, 14.67], [-7.29, 9.11, 14.67], [-5.47, 1.82, 15.96], [-5.47, -1.82, 15.96], [-5.47, 0.0, 17.25], [-1.82, 0.0, 17.25], [-7.29, 0.02, 18.52], [-3.63, -0.01, 18.55], [-3.57, 1.83, 19.83], [-7.29, 9.07, 19.8], [-5.42, 1.74, 21.08], [-9.09, 9.08, 21.1], [-5.3, -0.05, 22.39], [-1.64, -0.05, 22.33], [-3.43, 0.61, 23.16], [-6.13, 6.33, 36.23], [-4.91, 8.76, 36.41], [-4.91, 8.75, 33.6], [-6.13, 6.32, 33.58], [-6.13, 6.32, 30.86], [-4.91, 8.75, 30.86], [-4.85, 8.77, 28.09], [-6.13, 6.33, 28.11], [-6.14, 6.44, 25.39], [-4.78, 8.74, 25.29], [-3.7, -0.96, 36.23], [-2.48, 1.46, 36.41], [-2.48, 1.46, 33.6], [-3.7, -0.97, 33.58], [-3.7, -0.97, 30.86], [-2.48, 1.46, 30.86], [-2.49, 1.44, 28.08], [-3.67, -0.98, 28.17], [-3.77, -1.03, 25.56], [-2.62, 1.39, 25.21], [-4.91, 2.68, 36.23], [-3.7, 5.11, 36.41], [-3.7, 5.11, 33.6], [-4.91, 2.68, 33.58], [-4.91, 2.68, 30.86], [-3.7, 5.11, 30.86], [-3.71, 5.14, 28.08], [-4.9, 2.71, 28.08], [-4.96, 2.74, 25.31], [-3.73, 5.25, 25.24], [-13.42, 3.9, 36.23], [-12.2, 6.33, 36.41], [-12.2, 6.32, 33.6], [-13.42, 3.89, 33.58], [-13.42, 3.89, 30.86], [-12.21, 6.32, 30.86], [-12.2, 6.34, 28.12], [-13.38, 3.91, 28.13], [-13.21, 3.9, 25.44], [-12.05, 6.36, 25.27], [-10.99, -3.39, 36.23], [-9.77, -0.97, 36.41], [-9.77, -0.97, 33.6], [-10.99, -3.4, 33.58], [-10.99, -3.4, 30.86], [-9.77, -0.97, 30.86], [-9.85, -0.99, 28.11], [-10.99, -3.41, 28.03], [-10.98, -3.48, 24.68], [-9.91, -1.05, 25.31], [-12.2, 0.25, 36.23], [-10.99, 2.68, 36.41], [-10.99, 2.68, 33.6], [-12.21, 0.25, 33.58], [-12.21, 0.25, 30.86], [-10.99, 2.68, 30.86], [-10.98, 2.65, 28.11], [-1.32, 3.87, 28.1], [-1.41, 3.89, 25.38], [-10.94, 2.57, 25.38], [-9.77, 5.11, 36.23], [-8.56, 7.54, 36.41], [-8.56, 7.54, 33.6], [-9.78, 5.11, 33.58], [-9.77, 5.11, 30.86], [-8.56, 7.54, 30.86], [-8.55, 7.52, 28.17], [-9.77, 5.09, 28.11], [-9.73, 5.05, 25.39], [-8.56, 7.56, 25.49], [-7.34, -2.18, 36.23], [-6.13, 0.25, 36.41], [-6.13, 0.25, 33.6], [-7.34, -2.18, 33.58], [-7.34, -2.18, 30.86], [-6.13, 0.25, 30.86], [-6.14, 0.28, 28.17], [-7.38, -2.17, 28.17], [-7.28, -2.1, 25.57], [-6.15, 0.28, 25.49], [-8.56, 1.47, 36.23], [-7.34, 3.9, 36.41], [-7.34, 3.89, 33.6], [-8.56, 1.46, 33.58], [-8.56, 1.46, 30.86], [-7.34, 3.89, 30.86], [-7.33, 3.89, 28.15], [-8.57, 1.44, 28.12], [-8.59, 1.35, 25.42], [-7.34, 3.9, 25.42]], "largest_force_eV_per_A": 0.027}, "notes_on_the_results": {"warnings": ["BeSe's bare levels, and so the dipole, are those of its partly filled plane, and may be far from a real surface's. So may the line-up, where the crystals hardly bond.", "ScAs has few states at its Fermi level, which its faces, strain or doping can therefore move, and it's calculated without spin–orbit coupling.", "Alone, the slab of BeSe has rearranged, moving an atom of Be by 2.0 Å. Its bare levels are that slab's, and the work is measured against it."]}, "run_times": ["structure search with the learned potential PET-MAD and D3 (230 atoms): 356 s on 16 vCPUs (Intel Xeon).", "r²SCAN+rVV10 potentials and edges of a bulk crystal in our DFT code (2 atoms): 5 s on 16 vCPUs (Intel Xeon).", "HSE06 band edges of a bulk crystal in our DFT code (2 atoms): 9 s on 16 vCPUs (AMD EPYC).", "r²SCAN+rVV10 relaxation of a slab in our DFT code, 5 runs (90 to 230 atoms): 145 to 1,852 s each on 16 vCPUs (AMD EPYC, Intel Xeon).", "r²SCAN+rVV10 single point of a slab in our DFT code, 2 runs (230 atoms): 559 to 733 s each on 60 vCPUs (Intel Xeon).", "r²SCAN+rVV10 single point of a slab in our DFT code, 3 runs (90 to 140 atoms): 357 to 389 s each on 16 vCPUs (Intel Xeon)."]}